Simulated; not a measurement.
{"film": "amorphous In–Ga oxide (In:Ga = 1:1)", "defect": "one H in an oxygen vacancy", "series": "Single H atoms in oxygen vacancies in amorphous In–Ga oxide (In:Ga = 1:1), from site to site", "method": "Plane-wave PAW DFT in our DFT code, at the one k-point (¼, ¼, ¼) and at the film's own fixed lattice. r²SCAN found the structures, with the middle of a smooth cutoff at 330 eV in the searches and then at 540 eV. HSE06, DD-PBE0 and HISS are single points at those structures, at 510 eV. DD-PBE0 has 1/ε∞ = 0.275 of exact exchange, by the film's calculated ε∞, and HISS is a double range-separated hybrid. An even number of electrons was relaxed without spin, and then tested for a lower magnetic state in r²SCAN, but in the hybrids only at saddles with a narrow gap. \"HSE06, relaxed\" is no single point, but has each structure converged again in HSE06. At each charge DFT relaxed starting structures about the site, and for a full shell that stayed there a learned potential proposed more. The lowest form at the site was taken, which needn't be the lowest in the cell. Where hops were searched, it then settled, step by step, into any lower minimum that it reaches with its electrons kept, either over less than 0.2 eV or, if that minimum is no hop away, by a way no higher than its lowest hop. Values are for the settled form unless they say otherwise. Only forms with the H on metal were searched, and a hydroxyl beside trapped electrons may lie lower. Further electrons count as the defect's if a metal within 4.2 Å of the H has a good share of them, so their trap may be a new bond beside it. Some starts at −1 moved metals or an O by 1 to 3 Å to make room for one, and how fast such a form arises is unknown. The learned potential followed up only the first round of those starts, and only where that gave a new or lower form. A hop moves an O or H by over 1.5 Å to another site, or changes what an H is bonded to. It keeps any trapped electrons at every minimum and saddle on its way, and in r²SCAN has a barrier back of at least 0.15 eV. Its barrier is r²SCAN's highest saddle over the start, with no zero-point energy or correction for images. Where it has several, those within 0.1 eV of that one were tested too, and some lower ones, as where its prefactor is large. Its rate adds the waiting time over any of them that lengthens the wait by a quarter or more in some method. An untested one may still be the slowest. A rate is along that one way, and counts no time in any minimum but the start. A hop's end may fall further. A single hop may be undone, so these aren't the activation energies of diffusion. Climbing-image nudged elastic bands (NEBs) ran towards the likeliest neighbouring minima. A saddle was sought at each hump, and any that converged was relaxed down both sides, until saddles, or NEBs with no hump, joined the two ends, or a few rounds had run. The lowest hops found are given, with each sort of end in turn. Rates are from harmonic transition-state theory with quantum modes and no thermal expansion, times Skodje and Truhlar's tunnelling factor for a parabolic barrier. A prefactor is one saddle's rate divided by exp(−barrier/kT), so it includes the zero-point energy, which the barrier leaves out. Every method's rate has r²SCAN's prefactor, in which any other mode within 15 cm⁻¹ of zero counts as 15. The modes are the whole cell's, at the lower cutoff. Structures and charges are r²SCAN's. In, Ga and Zn count as bonded to O within 2.65, 2.35 and 2.5 Å, and to H within 2.45, 2.2 and 2.25. A bond to O is broken or made if it passes that by 0.15 Å on both sides. Coordinates are in Å from the O, the vacant site, the H or the middle of two H.", "film's_making": "The film is modelled by 8 cubic, periodic and stoichiometric cells of 180 atoms, with no surface and no hydrogen of their own. A learned potential cooled each from a melt, at 10 K/ps from 1,900 to 700 K, at no pressure. r²SCAN relaxed the cells to zero pressure, though a cube keeps a shear stress of about 1 GPa, and aged them: it put a vacancy (neutral, and +2) or a proton at each O, or a hydride beside each metal atom, relaxed, undid that and relaxed again, and kept any form that was over 0.04 eV lower with no O–O or metal–metal bond. A wider search can still find lower ones. A sputtered or ALD film isn't made so, and its structure may differ.", "known_errors": "At 34 sites r²SCAN's search was repeated with twice the effort and another seed. Of their 50 lowest barriers, 37 stayed within 0.05 eV. The rest moved by a median of 24%, and three several-fold, mostly as the defect began in another form. At the full cutoff and with opposite finite differences, 12 hops' r²SCAN prefactors moved by 0.08 of a decade (root mean square; 20%), but the harmonic approximation itself wasn't tested. Converged again in cells eight times as large, in r²SCAN at the lower cutoff, 61 barriers moved by 0.10 eV (root mean square; 12% of their mean), and most where the defect rearranges the film widely. Nine more had saddles whose filled level lay over r²SCAN's conduction edge or within 0.3 eV of it, and at least four of those ionised. Even with their electrons kept at the defect, the nine fell by 25% on average (17% in HSE06 at those structures), and two by over 75%. At the same structures, 31 r²SCAN barriers differed in VASP by 0.05 eV (root mean square; 6%). Against the RPA at the same structures, 36 barriers of defects with H were on average 12% lower in r²SCAN, and 7 to 8% in HSE06 and DD-PBE0, while HISS's scattered by 12%. For 24 of bare vacancies, the root mean square difference was 5% in HSE06 and DD-PBE0, 10% in r²SCAN and 14% in HISS.", "lab_check": "We found no measured barrier or rate that is known to be this defect's, so these values are unchecked. Models of films' anneals and transistors' drift that were built on like calculations have missed their tests against measurements.", "cell": {"atoms": "In36 Ga36 O108", "side_Å": 13.16, "film's_density_g/cm³": 6.02}, "site": "cell 8, site 135 (InGa2), an O that was chosen at random, apart from its cell's others", "charges": [{"charge": "+1", "start": {"vacant_O_site_in_the_perfect_film": {"its_metals_(and_how_many_O_each_has)": "Ga at 1.83 Å (4 O), Ga at 1.92 Å (5 O), In at 2.05 Å (5 O)", "Bader_charge_e": -1.29, "electron's_potential_energy_over_the_mean_at_O_eV": 0.05}, "hydrogen_is": "H on metal", "hydrogen": [{"nearest_O_Å": 2.297, "its_metals": "Ga at 1.80 Å (4 O), In at 1.84 Å (4 O)", "Bader_charge_e": -0.44}]}, "search": "36 relaxations at neighbouring places, 29 NEBs and 36 saddles", "ionising": "It can give electrons to the conduction band, as it becomes a hydroxyl. In r²SCAN the lowest such way found has its top 1.96 eV over the start. That is only an upper bound, and has no rate, since the band lies well over its true edge at this k-point.", "hops": [{"hop": "H moves among the metals", "saddles_on_the_way": 1, "at_the_highest": "a rearrangement on the way", "H_moves_Å": [1.93], "film's_change": {"furthest_move": "O by 1.58 Å", "move_over_0.5_Å": "3 O", "bonds_broken": "1 In–O", "bonds_made": "2 In–O and 1 Ga–O"}, "saddle": {"its_unstable_mode_moves_most": "O", "hydrogen": [{"nearest_O_Å": 2.417, "its_metals": "Ga at 1.73 Å (4 O), In at 1.97 Å (5 O)", "Bader_charge_e": -0.49}], "moving_O's_metals": "Ga at 1.80 Å (4 O), Ga at 1.81 Å (4 O)", "atoms_within_3.5_Å_of_the_moving_O_xyz": "O 0.00 0.00 0.00; Ga 0.48 -0.80 -1.54; Ga -0.62 -0.13 1.70; H 0.06 0.58 -2.49; In 2.52 1.13 0.01; O -1.24 1.58 2.09; O 2.27 -0.21 -1.83; O 0.82 -0.44 2.79; In -2.62 -0.58 -1.27; O -2.09 -1.29 1.77; O -1.17 -1.53 -2.44; O 1.59 2.12 1.75; O 0.10 -2.92 1.28; O 1.05 -2.68 -1.65; Ga -0.09 2.97 1.67", "imaginary_wavenumber_cm⁻¹": 156}, "end": {"hydrogen_is": "H on metal", "hydrogen": [{"nearest_O_Å": 2.416, "its_metals": "Ga at 1.72 Å (4 O), In at 1.96 Å (5 O)", "Bader_charge_e": -0.48}]}, "end_over_the_start_eV": {"r²SCAN": 0.2, "HSE06": 0.24, "DD-PBE0": 0.25, "HISS": 0.31, "HSE06, relaxed": 0.26}, "barrier_eV": {"r²SCAN": 0.69, "HSE06": 0.76, "DD-PBE0": 0.78, "HISS": 0.87, "HSE06, relaxed": 0.77}, "barrier's_range_across_methods": {"eV": 0.18, "percent_of_their_mean": 24}, "zero-point_change_eV": -0.03, "rates": {"100 °C": {"prefactor_THz": 11.0, "log10_of_the_rate_per_second": {"r²SCAN": 3.7, "HSE06": 2.8, "DD-PBE0": 2.5, "HISS": 1.2, "HSE06, relaxed": 2.6}, "range_in_decades": 2.5, "H's_rate_over_D's": 0.9}, "250 °C": {"prefactor_THz": 10.0, "log10_of_the_rate_per_second": {"r²SCAN": 6.4, "HSE06": 5.7, "DD-PBE0": 5.5, "HISS": 4.6, "HSE06, relaxed": 5.6}, "range_in_decades": 1.8, "H's_rate_over_D's": 1.0}, "400 °C": {"prefactor_THz": 10.0, "log10_of_the_rate_per_second": {"r²SCAN": 7.8, "HSE06": 7.3, "DD-PBE0": 7.2, "HISS": 6.5, "HSE06, relaxed": 7.2}, "range_in_decades": 1.4, "H's_rate_over_D's": 1.0}}}, {"hop": "from H on metal to a hydroxyl", "saddles_on_the_way": 1, "H_moves_Å": [2.35], "film's_change": {"furthest_move": "O by 0.91 Å", "move_over_0.5_Å": "1 O", "bonds_broken": "1 Ga–O"}, "saddle": {"its_unstable_mode_moves_most": "H", "hydrogen": [{"nearest_O_Å": 1.432, "next_O_Å": 2.48, "between_those_O_Å": 2.93, "nearest_O's_metals": "Ga at 1.88 Å (5 O), In at 2.20 Å (6 O), Ga at 2.22 Å (5 O), In at 2.54 Å (4 O)", "its_metals": "Ga at 1.71 Å (3 O), In at 1.88 Å (4 O)", "Bader_charge_e": -0.16}], "atoms_within_3.5_Å_of_the_moving_H_xyz": "H 0.00 0.00 0.00; O -0.59 -0.84 -1.00; Ga 1.48 0.30 0.81; In -1.57 0.72 0.74; O 1.97 -1.47 0.28; Ga 0.84 -2.06 -1.16; In 0.01 0.52 -2.61; O -2.25 -1.18 1.25; O -0.95 2.33 -1.54; O 2.82 1.08 -0.21; Ga -1.80 -2.44 -0.05; O 1.76 -0.91 -2.35; O 1.77 1.20 2.34; O -3.07 0.84 -0.77; O -0.06 -3.29 0.31", "imaginary_wavenumber_cm⁻¹": 1040}, "end": {"hydrogen_is": "a hydroxyl", "hydrogen": [{"nearest_O_Å": 0.98, "next_O_Å": 2.42, "between_those_O_Å": 2.85, "nearest_O's_metals": "Ga at 1.93 Å (5 O), Ga at 2.25 Å (5 O), In at 2.27 Å (6 O)", "Bader_charge_e": 0.46}], "trapped_electrons": {"in_a_bond_whose_level_is_mixed_with_r²SCAN's_highest_valence_state,_or_lies_under_it": "In with 3 O (and gains 0.59 e), Ga with 3 O (and gains 0.60 e)", "closest_of_those_metals": "In–Ga at 2.77 Å, against 3.40 in the perfect film"}}, "end_over_the_start_eV": {"r²SCAN": 0.44, "HSE06": 0.44, "DD-PBE0": 0.46, "HISS": 0.62, "HSE06, relaxed": 0.43}, "barrier_eV": {"r²SCAN": 1.18, "HSE06": 1.26, "DD-PBE0": 1.29, "HISS": 1.45, "HSE06, relaxed": 1.25}, "barrier's_range_across_methods": {"eV": 0.27, "percent_of_their_mean": 21}, "zero-point_change_eV": -0.06, "rates": {"100 °C": {"prefactor_THz": 230.0, "log10_of_the_rate_per_second": {"r²SCAN": -1.6, "HSE06": -2.6, "DD-PBE0": -3.1, "HISS": -5.2, "HSE06, relaxed": -2.6}, "range_in_decades": 3.6, "H's_rate_over_D's": 2.4}, "250 °C": {"prefactor_THz": 120.0, "log10_of_the_rate_per_second": {"r²SCAN": 2.7, "HSE06": 2.0, "DD-PBE0": 1.6, "HISS": 0.1, "HSE06, relaxed": 2.0}, "range_in_decades": 2.6, "H's_rate_over_D's": 1.8}, "400 °C": {"prefactor_THz": 91.0, "log10_of_the_rate_per_second": {"r²SCAN": 5.1, "HSE06": 4.6, "DD-PBE0": 4.3, "HISS": 3.1, "HSE06, relaxed": 4.6}, "range_in_decades": 2.0, "H's_rate_over_D's": 1.6}}}, {"hop": "from H on metal to a hydroxyl", "saddles_on_the_way": 1, "H_moves_Å": [2.49], "film's_change": {"furthest_move": "O by 0.87 Å", "move_over_0.5_Å": "1 O and 1 Ga", "bonds_broken": "1 In–O and 2 Ga–O", "bonds_made": "2 Ga–O"}, "saddle": {"its_unstable_mode_moves_most": "H", "hydrogen": [{"nearest_O_Å": 1.43, "next_O_Å": 2.41, "between_those_O_Å": 3.01, "nearest_O's_metals": "Ga at 1.87 Å (4 O), Ga at 1.94 Å (4 O)", "its_metals": "Ga at 1.87 Å (3 O), In at 1.97 Å (5 O)", "Bader_charge_e": -0.07}], "atoms_within_3.5_Å_of_the_moving_H_xyz": "H 0.00 0.00 0.00; O -0.51 -0.10 1.33; Ga 1.54 0.01 -1.06; In -1.32 0.39 -1.41; Ga 0.91 1.03 1.78; O 2.20 0.86 0.45; Ga -0.41 -2.02 1.60; O -2.10 -1.47 -0.67; O 1.38 -1.99 1.26; O -2.22 1.88 -0.25; O -0.38 -0.93 -2.86; O 2.09 -1.74 -1.63; O 0.06 2.64 2.02", "imaginary_wavenumber_cm⁻¹": 1161}, "end": {"hydrogen_is": "a hydroxyl", "hydrogen": [{"nearest_O_Å": 0.983, "next_O_Å": 1.78, "between_those_O_Å": 2.74, "nearest_O's_metals": "Ga at 1.89 Å (4 O), Ga at 2.10 Å (5 O)", "Bader_charge_e": 0.6}], "trapped_electrons": {"of_the_highest_filled_level": "Ga with 3 O has 20% (and gains 0.63 e), In with 5 O has 17% (and gains 0.57 e)", "closest_of_those_metals": "Ga–In at 2.61 Å, against 3.40 in the perfect film"}}, "end_over_the_start_eV": {"r²SCAN": -0.13, "HSE06": -0.19, "DD-PBE0": -0.18, "HISS": -0.1, "HSE06, relaxed": -0.18}, "barrier_eV": {"r²SCAN": 1.23, "HSE06": 1.25, "DD-PBE0": 1.27, "HISS": 1.35, "HSE06, relaxed": 1.26}, "barrier's_range_across_methods": {"eV": 0.12, "percent_of_their_mean": 10}, "zero-point_change_eV": -0.03, "rates": {"100 °C": {"prefactor_THz": 28.0, "log10_of_the_rate_per_second": {"r²SCAN": -3.2, "HSE06": -3.4, "DD-PBE0": -3.7, "HISS": -4.8, "HSE06, relaxed": -3.6}, "range_in_decades": 1.6, "H's_rate_over_D's": 2.9}, "250 °C": {"prefactor_THz": 14.0, "log10_of_the_rate_per_second": {"r²SCAN": 1.3, "HSE06": 1.1, "DD-PBE0": 0.9, "HISS": 0.1, "HSE06, relaxed": 1.0}, "range_in_decades": 1.2, "H's_rate_over_D's": 1.9}, "400 °C": {"prefactor_THz": 11.0, "log10_of_the_rate_per_second": {"r²SCAN": 3.8, "HSE06": 3.7, "DD-PBE0": 3.5, "HISS": 2.9, "HSE06, relaxed": 3.6}, "range_in_decades": 0.9, "H's_rate_over_D's": 1.7}}}]}], "note_on_the_runs": "A run of rough relaxations has up to four, with the time of all and the steps of the longest.", "run_times": ["rough r²SCAN relaxations of a search, in our DFT code, 9 runs (180 atoms): 285 to 505 s each on 8 vCPUs (AMD EPYC).", "rough r²SCAN bands, with their saddles and descents, in our DFT code, 29 runs (180 atoms): 155 to 1,836 s each on 8 vCPUs (AMD EPYC).", "r²SCAN saddle search and single point, in our DFT code, 4 runs (180 atoms): 316 to 575 s each on 8 vCPUs (AMD EPYC).", "single points in HSE06, DD-PBE0, HISS, with the search for lower states, in our DFT code, 6 runs (180 atoms): 39 to 54 s each on one H200.", "HSE06 saddle search and single point, in our DFT code, 3 runs (180 atoms): 31 to 39 s each on one H200.", "r²SCAN relaxation and single point, in our DFT code, 3 runs (180 atoms): 244 to 341 s each on 8 vCPUs (AMD EPYC).", "HSE06 relaxation and single point, in our DFT code, 2 runs (180 atoms): 22 to 31 s each on one H200.", "the whole cell's rough r²SCAN force constants, by finite differences, in our DFT code, 4 runs (180 atoms): 192 to 208 s each on one H200.", "HSE06 relaxation and single point, in our DFT code (180 atoms): 22 s on one H100."]}